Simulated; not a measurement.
{"material": "Pm-3m ThTe(100) on Cm InGa₃N₄(010) [wurtzite (11-20)]", "family": "metals on semiconductors and insulators", "design": {"substrate": "InGa3N4", "film": "ThTe", "fit": 1}, "method": "One abrupt interface between two stoichiometric slabs in vacuum, at 0 K, with the film strained to the substrate. Indices are on the axes of each space group's standard setting. Each crystal was relaxed beforehand in r²SCAN+rVV10 in VASP. The learned potential PET-MAD ranked its faces and endings, and with D3 chose the arrangement, and but for magnetic metals and some other magnets set the film's thinning and inner displacements and each slab's far face, which DFT holds as they are. r²SCAN+rVV10 in our DFT code (PAW, 480 eV, dipole correction) relaxed up to 6 Å on each side of the interface, and the same atoms of each slab alone, for up to three pairs of endings. The values are those of the pair with the highest work of separation less the cost of its two cuts, which is the potential's less what the bare slabs gain in DFT. Band edges are those of the unstrained bulk crystals in HSE06, plus any spin–orbit shift from r²SCAN in VASP, lined up by the atoms' potentials in each slab's middle, and followed to the interface along any field there.", "check_against_measurements": {"summary": "The barriers were compared with published measurements on 249 pairs, whatever face was measured and with a pair's two barriers related by its measured gap, and were 0.45 eV off for electrons and 0.53 for holes (root mean square), with the largest misses on wide gaps. Their differences between two substrates under one metal beat predicting none, though for electrons only narrowly without the gaps of over 5 eV, but those between two metals on one substrate didn't: they were 0.44 eV off against 0.38, though 70% of those measured at 0.2 eV or more had the right sign. The works were compared with those of 62 pairs, mostly from liquid drops on ceramics or glass and then raised by 28% (the median by which the solid metals' calculated surface energies exceed their liquids' measured surface tensions), and were 0.76 J/m² too high on average, most of all on nitrides, SiC and diamond, and their differences were worse than predicting none (1.04 against 0.54 J/m²). The dipole is unchecked. Where two metals' barriers were calculated to differ by 0.65 eV or more, the measured difference was typically a third of that, so a ranking of metals is the calculation's, and may not hold in real contacts. The 25 electron barriers that were calculated at 0.6 eV or less, with 1.5 eV or more for holes, were 0.5 eV too low on average. About a fifth of the library was added after this comparison: most of its magnets, ordered alloys and semimetals, every crystal of over 24 atoms, and those with Pr, Nd or a noble gas. Eleven electron barriers with those metals, seven of them Cr's, were then 0.77 eV off, or 0.43 without Cr on BN, which was 2.2 eV too low. Three more were stopped unfinished.", "properties": {"electron barrier": {"bar": "missed, with an error in a change of substrate of 0.63 eV, against a bar of 0.40 and 1.31 for predicting no change", "least_change_taken_as_resolved": "0.65 eV"}, "hole barrier": {"bar": "missed, with an error in a change of substrate of 0.80 eV, against a bar of 0.40 and 1.71 for predicting no change", "least_change_taken_as_resolved": "0.8 eV"}}, "failed": {"a barrier's change between two metals on one substrate": "an error of 0.44 eV, against a bar of 0.40 and 0.38 for predicting no change", "work of separation": "an error in a change of 1.04 J/m², against a bar of 0.45 and 0.54 for predicting no change"}}, "known_limit": "Against measurements of liquid metals on crystals with a gap, this method's works of separation did worse than predicting no change. They are those of ideal, clean faces, and can be many times the measured ones, above all on diamond, SiC and nitrides. Our DFT code often warns that a k-mesh, which is shifted off Γ, lacks the crystal's symmetry. For 107 bulk crystals with that warning, the HSE06 gaps were within 0.1 eV of VASP's. Its effect on the slabs is untested.", "warnings": ["InGa₃N₄ is a small ordered cell, which stands for a crystal whose mixed atoms are usually disordered. Its gap and band edges may differ from a random one's by a few tenths of an eV.", "Nothing tests how far the two crystals would react in time, or whether this interface could be grown. Other faces, endings or oxygen contents can give very different values."], "substrate": {"formula": "InGa3N4", "space_group": "Cm", "lattice_lengths_A": [12.058, 3.263, 5.677], "face": "(010)", "cells_in_the_ending": 1, "outer_planes_before_relaxing": "InGa₃N₄, InGa₃N₄ at 1.6 Å", "on_the_relaxed_bare_face": "each element's outermost atom lies at a depth of 0.0 Å for N, 0.1 Å for In and 0.4 Å for Ga", "hse06_gap_eV": 2.19, "r2scan_rvv10_gap_without_spin_orbit_coupling_eV": 1.36, "spin_orbit_coupling_included": true, "bare_ionisation_energy_eV": 6.17, "bare_electron_affinity_eV": 3.99}, "film": {"formula": "ThTe", "space_group": "Pm-3m", "lattice_lengths_A": [3.852, 3.852, 3.852], "face": "(100)", "cells_in_the_ending": 1, "outer_planes_before_relaxing": "Th, Te at 1.9 Å", "on_the_relaxed_bare_face": "each element's outermost atom lies at a depth of 0.0 Å for Th and 1.8 Å for Te", "note": "The lattice lengths are the unstrained crystal's, and the bare levels the strained film's.", "bare_work_function_eV": 3.96}, "fit": "4 cells of ThTe(100) on 1 of InGa₃N₄(010), with [011] along [001], in 60.5 Å² and 136 atoms; the film is strained by +4.2% and −2.1% in the plane and −0.4% along its normal", "values": {"electron_barrier_eV": 0.5, "hole_barrier_eV": 1.68, "work_of_separation_J_per_m2": 3.98, "shortest_distance_across_A": 2.17, "interface_dipole_eV": -0.53}, "standard_errors": {}, "definitions": {"electron_barrier_eV": "The substrate's conduction edge less the Fermi level.", "hole_barrier_eV": "The Fermi level less the substrate's valence edge.", "work_of_separation_J_per_m2": "The energy to part the interface into two relaxed slabs, with the film still strained.", "shortest_distance_across_A": "The shortest distance between an atom of the substrate and one of the film.", "interface_dipole_eV": "How far joining raises the film's levels against the substrate's, from where a common vacuum level puts them."}, "search": ["the learned potential PET-MAD, with D3's dispersion, relaxed 32 placings of 2 pairs of endings, and has a work of separation of 3.64 J/m² for this one", "InGa₃N₄ ends, before relaxing and in one cell of its face, in InGa₃N₄, InGa₃N₄ at 1.6 Å", "ThTe ends, before relaxing and in one cell of its face, in Th, Te at 1.9 Å", "InGa₃N₄'s indices are on its ordered cell's axes, and its (010) is the (11-20) face of its parent wurtzite"], "other_endings": [], "bonding": "shortest distance across 2.17 Å (Th–N, the film's atom first); contacts within 1.17 times their covalent radii and 0.7 Å of both atoms' shortest: Th–N 6.6 per nm² at 2.17–2.20 Å", "structure": {"cell_A": [[5.677, 0.0, 0.0], [0.051, 10.665, 0.0], [0.0, 0.0, 48.0]], "symbols": "In Ga Ga Ga N N N N In Ga Ga Ga N N N N In Ga Ga Ga N N N N In Ga Ga Ga N N N N In Ga Ga Ga N N N N In Ga Ga Ga N N N N In Ga Ga Ga N N N N In Ga Ga Ga N N N N In Ga Ga Ga N N N N In Ga Ga Ga N N N N In Ga Ga Ga N N N N In Ga Ga Ga N N N N In Ga Ga Ga N N N N In Ga Ga Ga N N N N Te Th Te Th Te Th Te Th Te Th Te Th Te Th Te Th Te Th Te Th Te Th Te Th", "substrate_atoms": 112, "positions_from_the_learned_potential_A": [[2.76, 5.26, 7.59], [1.18, 2.55, 7.89], [2.64, 10.59, 7.86], [1.16, 7.87, 7.94], [2.9, 3.23, 7.65], [0.99, 0.77, 7.44], [2.8, 8.75, 7.78], [0.87, 6.09, 7.6], [5.63, 0.02, 9.11], [3.83, 8.04, 9.25], [5.7, 5.36, 9.18], [3.82, 2.66, 9.23], [5.69, 8.57, 9.31], [3.92, 6.1, 9.14], [0.02, 3.35, 9.24], [3.65, 0.7, 9.26], [2.88, 5.35, 10.84], [0.97, 2.7, 10.91], [2.79, 0.01, 10.9], [0.98, 7.96, 10.92], [2.87, 3.22, 10.89], [1.02, 0.77, 10.82], [2.85, 8.67, 10.9], [0.86, 6.0, 10.86], [0.0, 0.0, 12.5], [3.82, 8.04, 12.5], [5.67, 5.35, 12.5], [3.78, 2.62, 12.5], [0.04, 8.54, 12.5], [3.91, 6.12, 12.5], [5.66, 3.35, 12.5], [3.67, 0.67, 12.5], [2.87, 5.33, 14.13], [0.95, 2.71, 14.13], [2.81, 0.02, 14.13], [0.97, 7.96, 14.13], [2.86, 3.21, 14.13], [1.05, 0.78, 14.13], [2.85, 8.68, 14.13], [0.86, 6.0, 14.13], [0.0, 0.0, 15.77], [3.82, 8.04, 15.77], [5.67, 5.35, 15.77], [3.78, 2.62, 15.77], [0.04, 8.54, 15.77], [3.91, 6.12, 15.77], [5.66, 3.35, 15.77], [3.67, 0.67, 15.77], [2.87, 5.33, 17.4], [0.95, 2.71, 17.4], [2.81, 0.02, 17.4], [0.97, 7.96, 17.4], [2.86, 3.21, 17.4], [1.05, 0.78, 17.4], [2.85, 8.68, 17.4], [0.86, 6.0, 17.4], [0.0, 0.0, 19.03], [3.82, 8.04, 19.03], [5.67, 5.35, 19.03], [3.78, 2.62, 19.03], [0.04, 8.54, 19.03], [3.91, 6.12, 19.03], [5.66, 3.35, 19.03], [3.67, 0.67, 19.03], [2.87, 5.33, 20.66], [0.95, 2.71, 20.66], [2.81, 0.02, 20.66], [0.97, 7.96, 20.66], [2.86, 3.21, 20.66], [1.05, 0.78, 20.66], [2.85, 8.68, 20.66], [0.86, 6.0, 20.66], [0.0, 0.0, 22.29], [3.82, 8.04, 22.29], [5.67, 5.35, 22.29], [3.78, 2.62, 22.29], [0.04, 8.54, 22.29], [3.91, 6.12, 22.29], [5.66, 3.35, 22.29], [3.67, 0.67, 22.29], [2.87, 5.33, 23.92], [0.95, 2.71, 23.92], [2.81, 0.02, 23.92], [0.97, 7.96, 23.92], [2.86, 3.21, 23.92], [1.05, 0.78, 23.92], [2.85, 8.68, 23.92], [0.86, 6.0, 23.92], [0.0, 0.01, 25.58], [3.82, 8.04, 25.53], [5.68, 5.36, 25.54], [3.79, 2.64, 25.53], [5.71, 8.55, 25.53], [3.91, 6.11, 25.59], [5.66, 3.35, 25.54], [3.68, 0.68, 25.55], [2.9, 5.37, 27.26], [0.94, 2.72, 27.13], [2.83, 0.03, 27.15], [0.96, 7.99, 27.14], [2.83, 3.24, 27.15], [1.06, 0.79, 27.22], [2.84, 8.69, 27.15], [0.88, 6.04, 27.16], [0.26, 0.18, 29.08], [3.69, 8.18, 28.84], [0.17, 5.45, 28.86], [3.65, 2.71, 28.82], [5.69, 8.57, 28.73], [3.96, 6.15, 28.96], [5.62, 3.38, 28.7], [3.71, 0.68, 28.77], [0.33, 0.28, 40.56], [3.17, 0.28, 38.85], [0.34, 0.29, 36.81], [3.17, 0.29, 34.93], [0.34, 0.29, 32.96], [3.17, 0.32, 30.86], [0.36, 5.62, 40.56], [3.2, 5.61, 38.85], [0.37, 5.62, 36.81], [3.2, 5.62, 34.93], [0.34, 5.62, 33.0], [3.15, 5.62, 30.93], [3.18, 2.95, 40.56], [0.35, 2.95, 38.85], [3.19, 2.95, 36.81], [0.35, 2.95, 34.93], [3.19, 2.95, 32.99], [0.43, 3.05, 30.84], [3.21, 8.28, 40.56], [0.37, 8.28, 38.85], [3.22, 8.29, 36.81], [0.38, 8.29, 34.93], [3.22, 8.29, 32.98], [0.45, 8.2, 30.85]], "relaxed_positions_A": [[2.76, 5.26, 7.59], [1.18, 2.55, 7.89], [2.64, 10.59, 7.86], [1.16, 7.87, 7.94], [2.9, 3.23, 7.65], [0.99, 0.77, 7.44], [2.8, 8.75, 7.78], [0.87, 6.09, 7.6], [5.63, 0.02, 9.11], [3.83, 8.04, 9.25], [5.7, 5.36, 9.18], [3.82, 2.66, 9.23], [5.69, 8.57, 9.31], [3.92, 6.1, 9.14], [0.02, 3.35, 9.24], [3.65, 0.7, 9.26], [2.88, 5.35, 10.84], [0.97, 2.7, 10.91], [2.79, 0.01, 10.9], [0.98, 7.96, 10.92], [2.87, 3.22, 10.89], [1.02, 0.77, 10.82], [2.85, 8.67, 10.9], [0.86, 6.0, 10.86], [0.0, 0.0, 12.5], [3.82, 8.04, 12.5], [5.67, 5.35, 12.5], [3.78, 2.62, 12.5], [0.04, 8.54, 12.5], [3.91, 6.12, 12.5], [5.66, 3.35, 12.5], [3.67, 0.67, 12.5], [2.87, 5.33, 14.13], [0.95, 2.71, 14.13], [2.81, 0.02, 14.13], [0.97, 7.96, 14.13], [2.86, 3.21, 14.13], [1.05, 0.78, 14.13], [2.85, 8.68, 14.13], [0.86, 6.0, 14.13], [0.0, 0.0, 15.77], [3.82, 8.04, 15.77], [5.67, 5.35, 15.77], [3.78, 2.62, 15.77], [0.04, 8.54, 15.77], [3.91, 6.12, 15.77], [5.66, 3.35, 15.77], [3.67, 0.67, 15.77], [2.87, 5.33, 17.4], [0.95, 2.71, 17.4], [2.81, 0.02, 17.4], [0.97, 7.96, 17.4], [2.86, 3.21, 17.4], [1.05, 0.78, 17.4], [2.85, 8.68, 17.4], [0.86, 6.0, 17.4], [0.0, 0.0, 19.03], [3.82, 8.04, 19.03], [5.67, 5.35, 19.03], [3.78, 2.62, 19.03], [0.04, 8.54, 19.03], [3.91, 6.12, 19.03], [5.66, 3.35, 19.03], [3.67, 0.67, 19.03], [2.87, 5.33, 20.66], [0.95, 2.71, 20.66], [2.81, 0.02, 20.66], [0.97, 7.96, 20.66], [2.86, 3.21, 20.66], [1.05, 0.78, 20.66], [2.85, 8.68, 20.66], [0.86, 6.0, 20.66], [0.0, 0.0, 22.29], [3.82, 8.04, 22.29], [5.67, 5.35, 22.29], [3.78, 2.62, 22.29], [0.04, 8.54, 22.29], [3.91, 6.12, 22.29], [5.66, 3.35, 22.29], [3.67, 0.67, 22.29], [2.87, 5.33, 23.92], [0.95, 2.71, 23.92], [2.81, 0.02, 23.92], [0.97, 7.96, 23.92], [2.86, 3.21, 23.92], [1.05, 0.78, 23.92], [2.85, 8.68, 23.92], [0.86, 6.0, 23.92], [0.01, 0.01, 25.58], [3.82, 8.04, 25.54], [5.68, 5.35, 25.55], [3.78, 2.63, 25.54], [5.71, 8.55, 25.53], [3.91, 6.11, 25.59], [5.66, 3.35, 25.53], [3.68, 0.68, 25.54], [2.91, 5.37, 27.28], [0.95, 2.72, 27.13], [2.83, 0.03, 27.15], [0.95, 7.98, 27.14], [2.83, 3.24, 27.14], [1.06, 0.79, 27.21], [2.83, 8.69, 27.14], [0.89, 6.03, 27.16], [0.24, 0.18, 29.05], [3.65, 8.2, 28.88], [0.21, 5.44, 28.89], [3.61, 2.72, 28.85], [5.69, 8.59, 28.73], [3.98, 6.14, 28.97], [5.63, 3.35, 28.7], [3.72, 0.67, 28.76], [0.33, 0.3, 40.56], [3.17, 0.3, 38.84], [0.34, 0.31, 36.81], [3.18, 0.31, 34.92], [0.35, 0.31, 33.0], [3.19, 0.32, 30.86], [0.35, 5.64, 40.56], [3.19, 5.63, 38.84], [0.36, 5.64, 36.81], [3.2, 5.64, 34.92], [0.35, 5.64, 33.01], [3.15, 5.62, 30.91], [3.18, 2.97, 40.56], [0.34, 2.97, 38.84], [3.19, 2.98, 36.81], [0.36, 2.97, 34.92], [3.19, 2.97, 33.01], [0.43, 3.03, 30.83], [3.21, 8.3, 40.56], [0.37, 8.3, 38.84], [3.22, 8.31, 36.81], [0.38, 8.31, 34.92], [3.21, 8.3, 33.0], [0.49, 8.24, 30.83]], "largest_force_eV_per_A": 0.041}, "run_times": ["structure search with the learned potential PET-MAD and D3 (136 atoms): 298 s on 16 vCPUs (AMD EPYC).", "r²SCAN+rVV10 potentials and edges of a bulk crystal in our DFT code (8 atoms): 13 s on 16 vCPUs (AMD EPYC).", "HSE06 band edges of a bulk crystal in our DFT code (8 atoms): 9 s on 16 vCPUs (Intel Xeon).", "r²SCAN+rVV10 relaxation of a slab in our DFT code, 2 runs (112 to 136 atoms): 100 to 406 s each on 16 vCPUs (AMD EPYC, Intel Xeon).", "r²SCAN+rVV10 single point of a slab in our DFT code, 2 runs (112 to 136 atoms): 207 to 616 s each on 16 vCPUs (AMD EPYC, Intel Xeon).", "r²SCAN+rVV10 relaxation of a slab in our DFT code (24 atoms): 94 s on 16 vCPUs (Intel Xeon).", "r²SCAN+rVV10 single point of a slab in our DFT code (24 atoms): 103 s on 16 vCPUs (Intel Xeon)."]}